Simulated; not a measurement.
{"material": "P6₃/mmc Pt₂B(0001) on P-43m Cu₃TaSe₄(110)", "family": "metals on semiconductors and insulators", "design": {"substrate": "Cu3TaSe4", "film": "Pt2B", "fit": 1}, "method": "One abrupt interface between two stoichiometric slabs in vacuum, at 0 K, with the film strained to the substrate. Indices are on the axes of each space group's standard setting. Each crystal was relaxed beforehand in r²SCAN+rVV10 in VASP. The learned potential PET-MAD ranked its faces and endings, and with D3 chose the arrangement, and but for magnetic metals and some other magnets set the film's thinning and inner displacements and each slab's far face, which DFT holds as they are. r²SCAN+rVV10 in our DFT code (PAW, 480 eV, dipole correction) relaxed up to 6 Å on each side of the interface, and the same atoms of each slab alone, for up to three pairs of endings. The values are those of the pair with the highest work of separation less the cost of its two cuts, which is the potential's less what the bare slabs gain in DFT. Band edges are those of the unstrained bulk crystals in HSE06, plus any spin–orbit shift from r²SCAN in VASP, lined up by the atoms' potentials in each slab's middle, and followed to the interface along any field there.", "check_against_measurements": {"summary": "The barriers were compared with published measurements on 249 pairs, whatever face was measured and with a pair's two barriers related by its measured gap, and were 0.45 eV off for electrons and 0.53 for holes (root mean square), with the largest misses on wide gaps. Their differences between two substrates under one metal beat predicting none, though for electrons only narrowly without the gaps of over 5 eV, but those between two metals on one substrate didn't: they were 0.44 eV off against 0.38, though 70% of those measured at 0.2 eV or more had the right sign. The works were compared with those of 62 pairs, mostly from liquid drops on ceramics or glass and then raised by 28% (the median by which the solid metals' calculated surface energies exceed their liquids' measured surface tensions), and were 0.76 J/m² too high on average, most of all on nitrides, SiC and diamond, and their differences were worse than predicting none (1.04 against 0.54 J/m²). The dipole is unchecked. Where two metals' barriers were calculated to differ by 0.65 eV or more, the measured difference was typically a third of that, so a ranking of metals is the calculation's, and may not hold in real contacts. The 25 electron barriers that were calculated at 0.6 eV or less, with 1.5 eV or more for holes, were 0.5 eV too low on average. About a fifth of the library was added after this comparison: most of its magnets, ordered alloys and semimetals, every crystal of over 24 atoms, and those with Pr, Nd or a noble gas. Eleven electron barriers with those metals, seven of them Cr's, were then 0.77 eV off, or 0.43 without Cr on BN, which was 2.2 eV too low. Three more were stopped unfinished.", "properties": {"electron barrier": {"bar": "missed, with an error in a change of substrate of 0.63 eV, against a bar of 0.40 and 1.31 for predicting no change", "least_change_taken_as_resolved": "0.65 eV"}, "hole barrier": {"bar": "missed, with an error in a change of substrate of 0.80 eV, against a bar of 0.40 and 1.71 for predicting no change", "least_change_taken_as_resolved": "0.8 eV"}}, "failed": {"a barrier's change between two metals on one substrate": "an error of 0.44 eV, against a bar of 0.40 and 0.38 for predicting no change", "work of separation": "an error in a change of 1.04 J/m², against a bar of 0.45 and 0.54 for predicting no change"}}, "known_limit": "Against measurements of liquid metals on crystals with a gap, this method's works of separation did worse than predicting no change. They are those of ideal, clean faces, and can be many times the measured ones, above all on diamond, SiC and nitrides.", "warnings": ["Nothing tests how far the two crystals would react in time, or whether this interface could be grown. Other faces, endings or oxygen contents can give very different values."], "caution": "Some of these results are doubtful; see the notes after them.", "substrate": {"formula": "Cu3TaSe4", "space_group": "P-43m", "lattice_lengths_A": [5.619, 5.619, 5.619], "face": "(110)", "cells_in_the_ending": 1, "outer_planes_before_relaxing": "CuSe, CuTaSe₂ at 2.0 Å (the cut goes through a plane of Cu₂Se₂, and leaves it partly filled, with CuSe)", "on_the_relaxed_bare_face": "each element's outermost atom lies at a depth of 0.0 Å for Se, 0.4 Å for Cu and 2.0 Å for Ta", "hse06_gap_eV": 2.39, "r2scan_rvv10_gap_without_spin_orbit_coupling_eV": 1.74, "spin_orbit_coupling_included": true, "bare_ionisation_energy_eV": 5.32, "bare_electron_affinity_eV": 2.92}, "film": {"formula": "Pt2B", "space_group": "P6_3/mmc", "lattice_lengths_A": [2.923, 2.923, 10.326], "face": "(0001)", "cells_in_the_ending": 1, "outer_planes_before_relaxing": "Pt, B at 1.4 Å, Pt at 2.8 Å", "on_the_relaxed_bare_face": "each element's outermost atom lies at a depth of 0.0 Å for Pt and 1.3 Å for B", "note": "The lattice lengths are the unstrained crystal's, and the bare levels the strained film's.", "bare_work_function_eV": 5.41}, "fit": "12 cells of Pt₂B(0001) on 2 of Cu₃TaSe₄(110), with [11-20] along [001], in 89.3 Å² and 188 atoms; the film is strained by +4.6% and −3.9% in the plane and −0.4% along its normal", "values": {"electron_barrier_eV": 1.27, "hole_barrier_eV": 1.12, "work_of_separation_J_per_m2": 1.29, "shortest_distance_across_A": 2.51, "interface_dipole_eV": 1.21}, "standard_errors": {}, "definitions": {"electron_barrier_eV": "The substrate's conduction edge less the Fermi level.", "hole_barrier_eV": "The Fermi level less the substrate's valence edge.", "work_of_separation_J_per_m2": "The energy to part the interface into two relaxed slabs, with the film still strained.", "shortest_distance_across_A": "The shortest distance between an atom of the substrate and one of the film.", "interface_dipole_eV": "How far joining raises the film's levels against the substrate's, from where a common vacuum level puts them."}, "search": ["the learned potential PET-MAD, with D3's dispersion, relaxed 32 placings, and has a work of separation of 1.23 J/m² for this one", "Cu₃TaSe₄ ends, before relaxing and in one cell of its face, in CuSe, CuTaSe₂ at 2.0 Å (the cut goes through a plane of Cu₂Se₂, and leaves it partly filled, with CuSe)", "Pt₂B ends, before relaxing and in one cell of its face, in Pt, B at 1.4 Å, Pt at 2.8 Å"], "other_endings": [], "bonding": "shortest distance across 2.51 Å (Pt–Se, the film's atom first); contacts within 1.17 times their covalent radii and 0.7 Å of both atoms' shortest: Pt–Se 5.6 per nm² at 2.51–2.75 Å, Pt–Cu 6.7 per nm² at 2.56–2.69 Å", "structure": {"cell_A": [[5.619, 0.0, 0.0], [0.0, 15.894, 0.0], [0.0, 0.0, 48.0]], "symbols": "Se Cu Cu Ta Se Se Se Cu Cu Se Cu Ta Se Se Se Cu Cu Se Cu Ta Se Se Se Cu Cu Se Cu Ta Se Se Se Cu Cu Se Cu Ta Se Se Cu Se Se Cu Cu Ta Se Se Se Cu Cu Se Cu Ta Se Se Se Cu Cu Se Cu Ta Se Se Se Cu Cu Se Cu Ta Se Se Se Cu Cu Se Cu Ta Se Se Cu Se Pt B Pt Pt B Pt Pt B Pt Pt B Pt Pt B Pt Pt B Pt Pt B Pt Pt B Pt Pt B Pt Pt B Pt Pt B Pt Pt B Pt Pt B Pt Pt B Pt Pt B Pt Pt B Pt Pt B Pt Pt B Pt Pt B Pt Pt B Pt Pt B Pt Pt B Pt Pt B Pt Pt B Pt Pt B Pt Pt B Pt Pt B Pt Pt B Pt Pt B Pt Pt B Pt Pt B Pt Pt B Pt Pt B Pt Pt B Pt Pt B Pt Pt B Pt", "substrate_atoms": 80, "positions_from_the_learned_potential_A": [[4.29, 4.2, 6.6], [3.06, 6.09, 7.09], [0.01, 4.0, 8.62], [2.81, 3.97, 8.56], [1.39, 6.02, 8.71], [1.41, 2.01, 8.55], [4.22, 0.0, 10.59], [2.75, 1.96, 10.57], [2.86, 5.93, 10.64], [4.2, 3.93, 10.58], [0.0, 0.0, 12.58], [2.81, 0.0, 12.58], [1.4, 2.0, 12.58], [1.4, 5.95, 12.58], [4.22, 3.97, 14.56], [2.81, 5.96, 14.57], [2.81, 1.99, 14.57], [4.22, 0.0, 14.58], [0.0, 3.97, 16.56], [2.81, 3.97, 16.56], [1.4, 5.97, 16.56], [1.4, 1.98, 16.56], [4.22, 0.0, 18.53], [2.81, 1.99, 18.54], [2.81, 5.96, 18.54], [4.22, 3.97, 18.55], [0.0, 0.0, 20.53], [2.81, 0.0, 20.53], [1.4, 2.0, 20.53], [1.4, 5.95, 20.53], [4.27, 3.97, 22.44], [2.85, 5.94, 22.5], [2.83, 2.0, 22.5], [4.23, 15.89, 22.52], [0.22, 3.91, 24.24], [2.98, 3.93, 24.52], [1.6, 5.97, 24.58], [1.6, 1.96, 24.56], [3.18, 6.09, 26.36], [4.6, 3.83, 26.35], [4.29, 12.15, 6.6], [3.06, 14.04, 7.09], [0.01, 11.94, 8.62], [2.81, 11.91, 8.56], [1.39, 13.97, 8.71], [1.41, 9.96, 8.55], [4.22, 7.95, 10.59], [2.75, 9.91, 10.57], [2.86, 13.88, 10.64], [4.2, 11.88, 10.58], [0.0, 7.95, 12.58], [2.81, 7.95, 12.58], [1.4, 9.94, 12.58], [1.4, 13.9, 12.58], [4.22, 11.92, 14.56], [2.81, 13.91, 14.57], [2.81, 9.93, 14.57], [4.22, 7.95, 14.58], [0.0, 11.92, 16.56], [2.81, 11.92, 16.56], [1.4, 13.92, 16.56], [1.4, 9.92, 16.56], [4.22, 7.95, 18.53], [2.81, 9.93, 18.54], [2.81, 13.91, 18.54], [4.22, 11.92, 18.55], [0.0, 7.95, 20.53], [2.81, 7.95, 20.53], [1.4, 9.94, 20.53], [1.4, 13.9, 20.53], [4.1, 11.85, 22.47], [2.84, 13.9, 22.47], [2.69, 9.87, 22.59], [4.22, 7.96, 22.53], [0.01, 11.82, 24.27], [2.75, 11.93, 24.52], [1.27, 13.9, 24.3], [1.43, 9.92, 24.65], [2.15, 14.1, 26.42], [4.36, 12.06, 26.35], [0.51, 13.3, 41.4], [4.73, 12.34, 40.07], [0.51, 13.29, 38.64], [4.72, 12.26, 36.28], [0.51, 13.22, 34.9], [4.72, 12.26, 33.52], [0.55, 13.34, 31.2], [4.81, 12.33, 29.9], [0.58, 13.3, 28.46], [1.92, 0.05, 41.4], [0.51, 14.99, 40.07], [1.91, 0.05, 38.64], [0.51, 14.91, 36.28], [1.91, 15.87, 34.9], [0.51, 14.91, 33.52], [1.92, 0.11, 31.15], [0.55, 15.04, 29.74], [1.95, 15.88, 28.34], [3.32, 13.3, 41.4], [1.92, 12.34, 40.07], [3.32, 13.29, 38.64], [1.91, 12.26, 36.28], [3.32, 13.22, 34.9], [1.91, 12.26, 33.52], [3.35, 13.31, 31.16], [1.93, 12.32, 29.82], [3.39, 13.31, 28.46], [4.73, 0.05, 41.4], [3.32, 14.99, 40.07], [4.72, 0.05, 38.64], [3.31, 14.91, 36.28], [4.72, 15.87, 34.9], [3.32, 14.91, 33.52], [4.74, 0.07, 31.19], [3.33, 15.04, 29.77], [4.75, 0.04, 28.39], [0.51, 2.7, 41.4], [4.73, 1.74, 40.07], [0.51, 2.7, 38.64], [4.72, 1.66, 36.28], [0.51, 2.62, 34.9], [4.72, 1.67, 33.52], [0.49, 2.72, 31.17], [4.72, 1.7, 29.76], [0.53, 2.64, 28.42], [1.92, 5.35, 41.4], [0.51, 4.39, 40.07], [1.91, 5.35, 38.64], [0.51, 4.31, 36.28], [1.91, 5.27, 34.9], [0.51, 4.31, 33.52], [1.88, 5.35, 31.21], [0.49, 4.38, 29.78], [1.84, 5.39, 28.48], [3.32, 2.7, 41.4], [1.92, 1.74, 40.07], [3.32, 2.7, 38.64], [1.91, 1.66, 36.28], [3.32, 2.62, 34.9], [1.91, 1.67, 33.52], [3.3, 2.71, 31.14], [1.92, 1.73, 29.7], [3.34, 2.71, 28.41], [4.73, 5.35, 41.4], [3.32, 4.39, 40.07], [4.72, 5.35, 38.64], [3.31, 4.31, 36.28], [4.72, 5.27, 34.9], [3.32, 4.31, 33.52], [4.7, 5.34, 31.14], [3.26, 4.42, 29.8], [4.65, 5.47, 28.42], [0.51, 8.0, 41.4], [4.73, 7.04, 40.07], [0.51, 8.0, 38.64], [4.72, 6.96, 36.28], [0.51, 7.92, 34.9], [4.72, 6.96, 33.52], [0.49, 7.97, 31.16], [4.7, 7.15, 29.71], [0.46, 8.05, 28.31], [1.92, 10.65, 41.4], [0.51, 9.69, 40.07], [1.91, 10.64, 38.64], [0.51, 9.61, 36.28], [1.91, 10.57, 34.9], [0.51, 9.61, 33.52], [1.91, 10.63, 31.19], [0.53, 9.65, 29.72], [1.91, 10.63, 28.43], [3.32, 8.0, 41.4], [1.92, 7.04, 40.07], [3.32, 8.0, 38.64], [1.91, 6.96, 36.28], [3.32, 7.92, 34.9], [1.91, 6.96, 33.52], [3.29, 7.97, 31.14], [1.87, 7.13, 29.69], [3.26, 7.99, 28.29], [4.73, 10.65, 41.4], [3.32, 9.69, 40.07], [4.72, 10.64, 38.64], [3.31, 9.61, 36.28], [4.72, 10.57, 34.9], [3.32, 9.61, 33.52], [4.73, 10.6, 31.14], [3.29, 9.65, 29.76], [4.71, 10.64, 28.41]], "relaxed_positions_A": [[4.29, 4.2, 6.6], [3.06, 6.09, 7.09], [0.01, 4.0, 8.62], [2.81, 3.97, 8.56], [1.39, 6.02, 8.71], [1.41, 2.01, 8.55], [4.22, 0.0, 10.59], [2.75, 1.96, 10.57], [2.86, 5.93, 10.64], [4.2, 3.93, 10.58], [0.0, 0.0, 12.58], [2.81, 0.0, 12.58], [1.4, 2.0, 12.58], [1.4, 5.95, 12.58], [4.22, 3.97, 14.56], [2.81, 5.96, 14.57], [2.81, 1.99, 14.57], [4.22, 0.0, 14.58], [0.0, 3.97, 16.56], [2.81, 3.97, 16.56], [1.4, 5.97, 16.56], [1.4, 1.98, 16.56], [4.22, 0.0, 18.53], [2.81, 1.99, 18.54], [2.81, 5.96, 18.54], [4.22, 3.97, 18.55], [0.0, 0.0, 20.53], [2.81, 0.0, 20.53], [1.4, 2.0, 20.53], [1.4, 5.95, 20.53], [4.29, 3.96, 22.45], [2.86, 5.93, 22.5], [2.85, 2.0, 22.49], [4.24, 15.88, 22.52], [0.22, 3.92, 24.27], [2.98, 3.92, 24.54], [1.58, 5.96, 24.55], [1.59, 1.96, 24.53], [3.04, 6.24, 26.38], [4.6, 3.79, 26.38], [4.29, 12.15, 6.6], [3.06, 14.04, 7.09], [0.01, 11.94, 8.62], [2.81, 11.91, 8.56], [1.39, 13.97, 8.71], [1.41, 9.96, 8.55], [4.22, 7.95, 10.59], [2.75, 9.91, 10.57], [2.86, 13.88, 10.64], [4.2, 11.88, 10.58], [0.0, 7.95, 12.58], [2.81, 7.95, 12.58], [1.4, 9.94, 12.58], [1.4, 13.9, 12.58], [4.22, 11.92, 14.56], [2.81, 13.91, 14.57], [2.81, 9.93, 14.57], [4.22, 7.95, 14.58], [0.0, 11.92, 16.56], [2.81, 11.92, 16.56], [1.4, 13.92, 16.56], [1.4, 9.92, 16.56], [4.22, 7.95, 18.53], [2.81, 9.93, 18.54], [2.81, 13.91, 18.54], [4.22, 11.92, 18.55], [0.0, 7.95, 20.53], [2.81, 7.95, 20.53], [1.4, 9.94, 20.53], [1.4, 13.9, 20.53], [4.13, 11.86, 22.46], [2.85, 13.89, 22.47], [2.72, 9.89, 22.58], [4.22, 7.95, 22.53], [0.0, 11.85, 24.29], [2.76, 11.94, 24.5], [1.28, 13.92, 24.29], [1.42, 9.94, 24.61], [2.07, 14.17, 26.43], [4.34, 12.07, 26.37], [0.5, 13.39, 41.42], [4.72, 12.43, 40.09], [0.5, 13.38, 38.65], [4.71, 12.35, 36.29], [0.5, 13.31, 34.92], [4.71, 12.35, 33.54], [0.53, 13.35, 31.21], [4.79, 12.33, 29.89], [0.58, 13.29, 28.47], [1.91, 0.14, 41.42], [0.5, 15.08, 40.09], [1.91, 0.14, 38.65], [0.5, 15.0, 36.29], [1.9, 15.96, 34.92], [0.5, 15.0, 33.54], [1.89, 0.15, 31.15], [0.52, 15.01, 29.79], [1.93, 15.83, 28.38], [3.31, 13.39, 41.42], [1.91, 12.43, 40.09], [3.31, 13.38, 38.65], [1.9, 12.35, 36.29], [3.31, 13.31, 34.92], [1.9, 12.35, 33.54], [3.33, 13.31, 31.15], [1.93, 12.32, 29.81], [3.39, 13.29, 28.44], [4.72, 0.14, 41.42], [3.31, 15.08, 40.09], [4.71, 0.14, 38.65], [3.31, 15.0, 36.29], [4.71, 15.96, 34.92], [3.31, 15.0, 33.54], [4.71, 0.08, 31.22], [3.31, 15.02, 29.8], [4.73, 0.07, 28.44], [0.5, 2.79, 41.42], [4.72, 1.83, 40.09], [0.5, 2.79, 38.65], [4.71, 1.75, 36.29], [0.5, 2.71, 34.92], [4.71, 1.75, 33.54], [0.46, 2.73, 31.17], [4.69, 1.72, 29.78], [0.47, 2.7, 28.41], [1.91, 5.44, 41.42], [0.5, 4.48, 40.09], [1.91, 5.43, 38.65], [0.5, 4.4, 36.29], [1.9, 5.36, 34.92], [0.5, 4.4, 33.54], [1.87, 5.37, 31.23], [0.47, 4.4, 29.8], [1.85, 5.37, 28.49], [3.31, 2.79, 41.42], [1.91, 1.83, 40.09], [3.31, 2.79, 38.65], [1.9, 1.75, 36.29], [3.31, 2.71, 34.92], [1.9, 1.75, 33.54], [3.28, 2.71, 31.14], [1.88, 1.73, 29.66], [3.29, 2.74, 28.39], [4.72, 5.44, 41.42], [3.31, 4.48, 40.09], [4.71, 5.43, 38.65], [3.31, 4.4, 36.29], [4.71, 5.36, 34.92], [3.31, 4.4, 33.54], [4.69, 5.36, 31.12], [3.25, 4.41, 29.81], [4.65, 5.45, 28.38], [0.5, 8.09, 41.42], [4.72, 7.13, 40.09], [0.5, 8.08, 38.65], [4.71, 7.05, 36.29], [0.5, 8.01, 34.92], [4.71, 7.05, 33.54], [0.49, 8.0, 31.17], [4.7, 7.11, 29.74], [0.47, 8.03, 28.34], [1.91, 10.74, 41.42], [0.5, 9.78, 40.09], [1.91, 10.73, 38.65], [0.5, 9.7, 36.29], [1.9, 10.66, 34.92], [0.5, 9.7, 33.54], [1.93, 10.66, 31.21], [0.51, 9.65, 29.73], [1.91, 10.61, 28.44], [3.31, 8.09, 41.42], [1.91, 7.13, 40.09], [3.31, 8.08, 38.65], [1.9, 7.05, 36.29], [3.31, 8.01, 34.92], [1.9, 7.05, 33.54], [3.29, 7.99, 31.15], [1.87, 7.09, 29.74], [3.27, 7.95, 28.34], [4.72, 10.74, 41.42], [3.31, 9.78, 40.09], [4.71, 10.73, 38.65], [3.31, 9.7, 36.29], [4.71, 10.66, 34.92], [3.31, 9.7, 33.54], [4.75, 10.6, 31.14], [3.3, 9.65, 29.78], [4.71, 10.66, 28.42]], "largest_force_eV_per_A": 0.029}, "notes_on_the_results": {"warnings": ["Cu₃TaSe₄'s bare levels, and so the dipole, are those of its partly filled plane, and may be far from a real surface's. So may the line-up, where the crystals hardly bond."]}, "run_times": ["structure search with the learned potential PET-MAD and D3 (188 atoms): 213 s on 16 vCPUs (AMD EPYC).", "r²SCAN+rVV10 potentials and edges of a bulk crystal in our DFT code (8 atoms): 5 s on 16 vCPUs (AMD EPYC).", "HSE06 band edges of a bulk crystal in our DFT code (8 atoms): 12 s on 16 vCPUs (AMD EPYC).", "r²SCAN+rVV10 relaxation of a slab in our DFT code, 3 runs (80 to 188 atoms): 125 to 1,700 s each on 16 vCPUs (AMD EPYC, Intel Xeon).", "r²SCAN+rVV10 single point of a slab in our DFT code, 3 runs (80 to 188 atoms): 121 to 666 s each on 16 vCPUs (AMD EPYC)."]}